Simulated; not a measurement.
{"material": "C2/m As₂Te₃(100) on P-31m BaSb₂O₆(10-11)", "family": "junctions of semiconductors and insulators", "design": {"substrate": "BaSb2O6", "film": "As2Te3", "fit": 1}, "method": "One abrupt interface between two stoichiometric slabs in vacuum, at 0 K, with the film strained to the substrate. Indices are on the axes of each space group's standard setting. Each crystal was relaxed beforehand in r²SCAN+rVV10 in VASP. The learned potential PET-MAD ranked its faces and endings, and with D3 chose the arrangement, and but for magnetic metals and some other magnets set the film's thinning and inner displacements and each slab's far face, which DFT holds as they are. r²SCAN+rVV10 in our DFT code (PAW, 480 eV, dipole correction) relaxed up to 6 Å on each side of the interface, and the same atoms of each slab alone, for up to three pairs of endings. The values are those of the pair with the highest work of separation less the cost of its two cuts, which is the potential's less what the bare slabs gain in DFT. Band edges are those of the unstrained bulk crystals in HSE06, plus any spin–orbit shift from r²SCAN in VASP, lined up by the atoms' potentials in each slab's middle, and followed to the interface along any field there.", "check_against_measurements": {"summary": "The valence offsets were compared with published measurements on 103 pairs, whatever face was measured, and the conduction offsets on 40, many of them derived from measured gaps. They were 0.91 and 0.93 eV off (root mean square). Half of the valence offsets were within 0.38 eV, but 19 missed by over 1 eV, and the worst by 3.9 eV. Sorted afterwards, those with a face that is said to be made neutral by a partly filled plane, or with a warning of a field, did no better than predicting no change, and those with a gap of over 6 eV were about 1.2 eV off. The work and the dipole are unchecked. About a fifth of the library was added after this comparison: most of its magnets, ordered alloys and semimetals, every crystal of over 24 atoms, and those with Pr, Nd or a noble gas.", "properties": {"valence offset": {"bar": "missed, with a mean error in a change of 0.92 eV, against a bar of 0.35 and 1.76 for predicting no change", "least_change_taken_as_resolved": "0.95 eV"}, "conduction offset": {"bar": "missed, with a mean error in a change of 0.70 eV, against a bar of 0.35 and 1.42 for predicting no change", "least_change_taken_as_resolved": "0.95 eV"}}}, "known_limit": "Our DFT code often warns that a k-mesh, which is shifted off Γ, lacks the crystal's symmetry. For 107 bulk crystals with that warning, the HSE06 gaps were within 0.1 eV of VASP's. Its effect on the slabs is untested.", "warnings": ["Spin–orbit coupling may close or invert As₂Te₃'s gap, which these edges don't allow for, so they may be out by a few tenths of an eV.", "Nothing tests how far the two crystals would react in time, or whether this interface could be grown. Other faces, endings or oxygen contents can give very different values."], "substrate": {"formula": "BaSb2O6", "space_group": "P-31m", "lattice_lengths_A": [5.313, 5.313, 5.758], "face": "(10-11)", "cells_in_the_ending": 1, "outer_planes_before_relaxing": "O₂, Sb at 0.5 Å, BaO at 1.0 Å, O at 1.4 Å", "on_the_relaxed_bare_face": "each element's outermost atom lies at a depth of 0.0 Å for O, 0.7 Å for Sb and 1.0 Å for Ba", "hse06_gap_eV": 4.87, "r2scan_rvv10_gap_without_spin_orbit_coupling_eV": 3.77, "spin_orbit_coupling_included": true, "bare_ionisation_energy_eV": 8.55, "bare_electron_affinity_eV": 3.69}, "film": {"formula": "As2Te3", "space_group": "C2/m", "lattice_lengths_A": [14.653, 4.022, 10.022], "face": "(100)", "cells_in_the_ending": 1, "outer_planes_before_relaxing": "Te, AsTe at 1.3 Å, AsTe at 2.6 Å", "on_the_relaxed_bare_face": "each element's outermost atom lies at a depth of 0.0 Å for Te and 1.2 Å for As", "note": "The lattice lengths are the unstrained crystal's, and the bare levels the strained film's.", "hse06_gap_eV": 0.67, "r2scan_rvv10_gap_without_spin_orbit_coupling_eV": 0.57, "spin_orbit_coupling_included": true, "bare_ionisation_energy_eV": 4.84, "bare_electron_affinity_eV": 4.17}, "fit": "2 cells of As₂Te₃(100) on 2 of BaSb₂O₆(10-11), with [010] along [2-1-1-3], in 78.3 Å² and 188 atoms; the film is strained by +0.5% and −3.4% in the plane and +1.4% along its normal", "values": {"valence_offset_eV": 3.03, "conduction_offset_eV": -1.17, "work_of_separation_J_per_m2": 0.3, "shortest_distance_across_A": 3.08, "interface_dipole_eV": -0.68, "alignment": "straddling (type I), with the lower conduction edge in As₂Te₃ and the higher valence edge in As₂Te₃"}, "standard_errors": {}, "definitions": {"valence_offset_eV": "The film's valence edge less the substrate's.", "conduction_offset_eV": "The film's conduction edge less the substrate's.", "work_of_separation_J_per_m2": "The energy to part the interface into two relaxed slabs, with the film still strained.", "shortest_distance_across_A": "The shortest distance between an atom of the substrate and one of the film.", "interface_dipole_eV": "How far joining raises the film's levels against the substrate's, from where a common vacuum level puts them."}, "search": ["the learned potential PET-MAD, with D3's dispersion, relaxed 32 placings, and has a work of separation of 0.30 J/m² for this one", "BaSb₂O₆ ends, before relaxing and in one cell of its face, in O₂, Sb at 0.5 Å, BaO at 1.0 Å, O at 1.4 Å", "As₂Te₃ ends, before relaxing and in one cell of its face, in Te, AsTe at 1.3 Å, AsTe at 2.6 Å"], "other_endings": [], "bonding": "shortest distance across 3.08 Å (Te–Sb, the film's atom first); contacts within 1.17 times their covalent radii and 0.7 Å of both atoms' shortest: Te–Sb 1.3 per nm² at 3.08 Å, Te–Ba 1.3 per nm² at 3.48 Å", "structure": {"cell_A": [[2.657, 7.371, 0.0], [-10.627, 0.0, 0.0], [0.0, 0.0, 64.0]], "symbols": "O O Sb O Ba O Sb O O O O Sb O Ba O Sb O O O O Sb O Ba O Sb O O O O Sb O Ba O Sb O O O O Sb O Ba O Sb O O O O Sb O Ba O Sb O O O O Sb O Ba O Sb O O O O Sb O Ba O Sb O O O O Sb O Ba O Sb O O O O Sb O Ba O Sb O O O O Sb O Ba O Sb O O O O Sb O Ba O Sb O O Te As Te As Te Te As Te As Te Te As Te As Te Te As Te As Te Te As Te As Te Te As Te As Te Te As Te As Te Te As Te As Te Te As Te As Te Te As Te As Te Te As Te As Te Te As Te As Te Te As Te As Te Te As Te As Te Te As Te As Te Te As Te As Te", "substrate_atoms": 108, "positions_from_the_learned_potential_A": [[-3.72, 4.4, 6.56], [-4.93, 1.65, 6.52], [-5.27, 3.34, 7.24], [-6.31, 5.06, 7.27], [-2.78, 0.35, 7.56], [-1.68, 2.74, 8.07], [-2.66, 4.48, 8.22], [-3.27, 6.35, 8.68], [-4.26, 3.46, 8.91], [-3.66, 0.09, 10.07], [-2.01, 4.65, 10.11], [-2.66, 6.46, 10.59], [-1.01, 0.77, 10.93], [-5.36, 3.26, 11.27], [-4.29, 5.73, 11.49], [-2.66, 0.04, 11.81], [-3.27, 1.88, 12.31], [-6.95, 6.39, 12.32], [-6.33, 2.98, 13.69], [-2.04, 0.13, 13.71], [-2.66, 1.96, 14.21], [-3.68, 3.65, 14.52], [-2.66, 6.12, 14.8], [-4.29, 1.23, 15.09], [-5.31, 2.92, 15.4], [-5.93, 4.75, 15.9], [-1.64, 1.9, 15.92], [-3.68, 5.85, 17.28], [-4.7, 3.0, 17.3], [-5.31, 4.83, 17.8], [-6.33, 6.52, 18.12], [-2.66, 1.63, 18.4], [-1.64, 4.1, 18.68], [-2.66, 5.79, 19.0], [-0.61, 0.25, 19.5], [-4.29, 4.77, 19.51], [-3.68, 1.36, 20.88], [-7.36, 5.87, 20.9], [-5.31, 0.33, 21.39], [-1.02, 2.03, 21.74], [-5.29, 4.49, 21.95], [-4.29, 6.97, 22.27], [-2.66, 1.31, 22.62], [-3.32, 3.11, 23.14], [-4.31, 0.28, 23.13], [-6.41, 4.27, 24.37], [-2.09, 1.4, 24.56], [-2.67, 3.26, 25.04], [-3.69, 4.98, 25.23], [-2.51, 7.37, 25.62], [-4.34, 2.63, 25.99], [-5.41, 4.33, 26.05], [-5.82, 5.95, 26.88], [-1.64, 3.31, 26.74], [-9.04, 4.4, 6.56], [0.39, 1.65, 6.52], [0.04, 3.34, 7.24], [-0.99, 5.06, 7.27], [-8.09, 0.35, 7.56], [-7.0, 2.74, 8.07], [-7.97, 4.48, 8.22], [2.05, 6.35, 8.68], [1.06, 3.46, 8.91], [-8.98, 0.09, 10.07], [-7.32, 4.65, 10.11], [-7.97, 6.46, 10.59], [-6.33, 0.77, 10.93], [-0.04, 3.26, 11.27], [1.02, 5.73, 11.49], [-7.97, 0.04, 11.81], [-8.58, 1.88, 12.31], [-1.64, 6.39, 12.32], [-1.02, 2.98, 13.69], [-7.36, 0.13, 13.71], [-7.97, 1.96, 14.21], [-8.99, 3.65, 14.52], [-7.97, 6.12, 14.8], [-9.61, 1.23, 15.09], [0.0, 2.92, 15.4], [-0.61, 4.75, 15.9], [-6.95, 1.9, 15.92], [1.64, 5.85, 17.28], [0.61, 3.0, 17.3], [-0.0, 4.83, 17.8], [-1.02, 6.52, 18.12], [-7.97, 1.63, 18.4], [-6.95, 4.1, 18.68], [-7.97, 5.79, 19.0], [-5.93, 0.25, 19.5], [1.02, 4.77, 19.51], [-8.99, 1.36, 20.88], [-2.04, 5.87, 20.9], [-0.0, 0.33, 21.39], [-6.33, 2.03, 21.72], [0.02, 4.5, 21.97], [1.03, 6.99, 22.33], [-7.96, 1.29, 22.59], [-8.63, 3.09, 23.1], [-9.59, 0.25, 23.1], [-1.08, 4.29, 24.4], [-7.37, 1.36, 24.52], [-8.02, 3.19, 25.0], [1.65, 4.93, 25.23], [-7.91, 7.32, 25.45], [0.92, 2.57, 25.87], [-0.06, 4.36, 26.1], [-0.47, 6.1, 26.7], [-6.95, 3.2, 26.68], [-2.11, 1.16, 57.48], [-0.11, 2.52, 56.27], [-5.87, 0.49, 56.02], [-3.6, 1.77, 54.9], [-6.66, 7.17, 54.56], [0.16, 6.6, 53.9], [-5.59, 4.66, 53.53], [-4.66, 2.24, 52.42], [-10.43, 0.25, 52.23], [-8.45, 1.63, 50.99], [-0.51, 6.83, 49.99], [-1.18, 0.85, 48.75], [-5.64, 2.55, 48.57], [-4.72, 0.13, 47.47], [-7.86, 5.57, 47.17], [-2.32, 1.28, 46.4], [-6.78, 3.03, 46.11], [-5.86, 0.62, 45.0], [1.64, 5.99, 44.82], [-9.66, 0.01, 43.59], [-3.05, 1.52, 42.59], [-1.07, 2.91, 41.35], [-6.85, 0.92, 41.17], [-4.6, 2.19, 40.07], [-10.4, 0.25, 39.77], [-0.88, 7.02, 39.0], [-7.99, 1.4, 38.71], [-5.74, 2.68, 37.6], [-0.91, 0.68, 37.42], [-9.55, 2.07, 36.19], [-1.61, 7.27, 35.19], [-2.26, 1.27, 33.96], [-6.69, 2.98, 33.8], [-5.78, 0.55, 32.65], [1.7, 5.99, 32.3], [-3.39, 1.73, 31.62], [-6.46, 7.14, 31.35], [-6.86, 1.05, 30.18], [0.64, 6.39, 29.89], [0.05, 0.4, 28.89], [-0.78, 4.84, 57.48], [1.21, 6.21, 56.27], [-4.54, 4.18, 56.02], [-2.27, 5.45, 54.9], [-7.99, 3.49, 54.56], [-1.17, 2.92, 53.9], [-6.92, 0.98, 53.53], [-3.33, 5.92, 52.42], [-9.11, 3.93, 52.23], [-7.12, 5.32, 50.99], [-1.84, 3.15, 49.99], [0.14, 4.54, 48.75], [-4.31, 6.23, 48.57], [-3.39, 3.81, 47.47], [-9.19, 1.88, 47.17], [-0.99, 4.96, 46.4], [-5.45, 6.71, 46.11], [-4.53, 4.3, 45.0], [0.31, 2.31, 44.82], [-8.33, 3.69, 43.59], [-1.72, 5.21, 42.59], [0.26, 6.6, 41.35], [-5.52, 4.61, 41.17], [-3.28, 5.87, 40.07], [-9.07, 3.94, 39.77], [-2.2, 3.34, 39.0], [-6.66, 5.09, 38.71], [-4.42, 6.36, 37.6], [0.42, 4.37, 37.42], [-8.22, 5.76, 36.19], [-2.93, 3.58, 35.19], [-0.93, 4.95, 33.97], [-5.35, 6.65, 33.82], [-4.45, 4.25, 32.62], [0.38, 2.32, 32.31], [-2.07, 5.42, 31.63], [-7.76, 3.44, 31.37], [-5.54, 4.75, 30.17], [-0.68, 2.76, 29.92], [1.41, 4.07, 28.78]], "relaxed_positions_A": [[-3.72, 4.4, 6.56], [-4.93, 1.65, 6.52], [-5.27, 3.34, 7.24], [-6.31, 5.06, 7.27], [-2.78, 0.35, 7.56], [-1.68, 2.74, 8.07], [-2.66, 4.48, 8.22], [-3.27, 6.35, 8.68], [-4.26, 3.46, 8.91], [-3.66, 0.09, 10.07], [-2.01, 4.65, 10.11], [-2.66, 6.46, 10.59], [-1.01, 0.77, 10.93], [-5.36, 3.26, 11.27], [-4.29, 5.73, 11.49], [-2.66, 0.04, 11.81], [-3.27, 1.88, 12.31], [-6.95, 6.39, 12.32], [-6.33, 2.98, 13.69], [-2.04, 0.13, 13.71], [-2.66, 1.96, 14.21], [-3.68, 3.65, 14.52], [-2.66, 6.12, 14.8], [-4.29, 1.23, 15.09], [-5.31, 2.92, 15.4], [-5.93, 4.75, 15.9], [-1.64, 1.9, 15.92], [-3.68, 5.85, 17.28], [-4.7, 3.0, 17.3], [-5.31, 4.83, 17.8], [-6.33, 6.52, 18.12], [-2.66, 1.63, 18.4], [-1.64, 4.1, 18.68], [-2.66, 5.79, 19.0], [-0.61, 0.25, 19.5], [-4.29, 4.77, 19.51], [-3.68, 1.36, 20.88], [-7.36, 5.87, 20.9], [-5.31, 0.33, 21.39], [-1.03, 2.02, 21.73], [-5.29, 4.49, 21.96], [-4.29, 6.97, 22.26], [-2.67, 1.3, 22.62], [-3.31, 3.11, 23.13], [-4.31, 0.27, 23.12], [-6.42, 4.25, 24.34], [-2.1, 1.39, 24.55], [-2.67, 3.25, 25.03], [-3.7, 4.96, 25.2], [-2.53, 7.38, 25.64], [-4.34, 2.63, 25.97], [-5.41, 4.31, 26.01], [-5.83, 5.94, 26.82], [-1.64, 3.29, 26.72], [-9.04, 4.4, 6.56], [0.39, 1.65, 6.52], [0.04, 3.34, 7.24], [-0.99, 5.06, 7.27], [-8.09, 0.35, 7.56], [-7.0, 2.74, 8.07], [-7.97, 4.48, 8.22], [2.05, 6.35, 8.68], [1.06, 3.46, 8.91], [-8.98, 0.09, 10.07], [-7.32, 4.65, 10.11], [-7.97, 6.46, 10.59], [-6.33, 0.77, 10.93], [-0.04, 3.26, 11.27], [1.02, 5.73, 11.49], [-7.97, 0.04, 11.81], [-8.58, 1.88, 12.31], [-1.64, 6.39, 12.32], [-1.02, 2.98, 13.69], [-7.36, 0.13, 13.71], [-7.97, 1.96, 14.21], [-8.99, 3.65, 14.52], [-7.97, 6.12, 14.8], [-9.61, 1.23, 15.09], [0.0, 2.92, 15.4], [-0.61, 4.75, 15.9], [-6.95, 1.9, 15.92], [1.64, 5.85, 17.28], [0.61, 3.0, 17.3], [0.0, 4.83, 17.8], [-1.02, 6.52, 18.12], [-7.97, 1.63, 18.4], [-6.95, 4.1, 18.68], [-7.97, 5.79, 19.0], [-5.93, 0.25, 19.5], [1.02, 4.77, 19.51], [-8.99, 1.36, 20.88], [-2.04, 5.87, 20.9], [0.0, 0.33, 21.39], [-6.33, 2.02, 21.71], [0.02, 4.5, 21.99], [1.03, 6.99, 22.32], [-7.96, 1.28, 22.59], [-8.63, 3.08, 23.09], [-9.59, 0.24, 23.09], [-1.06, 4.25, 24.4], [-7.38, 1.35, 24.5], [-8.02, 3.18, 24.99], [1.64, 4.91, 25.21], [-7.93, 7.31, 25.44], [0.93, 2.55, 25.86], [-0.06, 4.33, 26.11], [-0.49, 6.08, 26.65], [-6.95, 3.19, 26.65], [-2.13, 1.2, 57.44], [-0.13, 2.56, 56.24], [-5.89, 0.53, 55.98], [-3.62, 1.81, 54.87], [-6.68, 7.21, 54.53], [0.14, 6.64, 53.86], [-5.61, 4.7, 53.5], [-4.67, 2.28, 52.39], [-10.45, 0.29, 52.19], [-8.47, 1.67, 50.96], [-0.53, 6.87, 49.96], [-1.2, 0.89, 48.72], [-5.66, 2.59, 48.54], [-4.74, 0.17, 47.43], [-7.88, 5.61, 47.14], [-2.34, 1.32, 46.37], [-6.8, 3.07, 46.08], [-5.88, 0.66, 44.97], [1.62, 6.03, 44.79], [-9.68, 0.05, 43.56], [-3.07, 1.56, 42.56], [-1.09, 2.95, 41.31], [-6.87, 0.96, 41.14], [-4.62, 2.23, 40.03], [-10.42, 0.29, 39.74], [-0.9, 7.06, 38.97], [-8.01, 1.44, 38.68], [-5.76, 2.72, 37.57], [-0.92, 0.72, 37.39], [-9.57, 2.11, 36.16], [-1.62, 7.31, 35.15], [-2.26, 1.3, 33.94], [-6.67, 2.97, 33.77], [-5.75, 0.53, 32.64], [1.74, 5.98, 32.29], [-3.37, 1.73, 31.58], [-6.44, 7.12, 31.34], [-6.86, 1.03, 30.17], [0.68, 6.36, 29.91], [0.1, 0.37, 28.89], [-0.8, 4.88, 57.44], [1.2, 6.25, 56.24], [-4.56, 4.22, 55.98], [-2.29, 5.49, 54.87], [-8.01, 3.53, 54.53], [-1.19, 2.96, 53.86], [-6.94, 1.02, 53.5], [-3.35, 5.96, 52.39], [-9.12, 3.97, 52.19], [-7.14, 5.36, 50.96], [-1.85, 3.19, 49.96], [0.13, 4.58, 48.72], [-4.33, 6.27, 48.54], [-3.41, 3.85, 47.43], [-9.2, 1.92, 47.14], [-1.01, 5.0, 46.37], [-5.47, 6.76, 46.08], [-4.55, 4.34, 44.97], [0.29, 2.35, 44.79], [-8.35, 3.73, 43.56], [-1.74, 5.25, 42.56], [0.24, 6.64, 41.31], [-5.54, 4.65, 41.14], [-3.3, 5.91, 40.03], [-9.09, 3.98, 39.74], [-2.22, 3.38, 38.97], [-6.68, 5.13, 38.68], [-4.43, 6.4, 37.57], [0.4, 4.41, 37.39], [-8.24, 5.8, 36.16], [-2.95, 3.62, 35.15], [-0.94, 4.99, 33.95], [-5.32, 6.65, 33.8], [-4.42, 4.25, 32.62], [0.41, 2.3, 32.33], [-2.06, 5.43, 31.6], [-7.74, 3.42, 31.36], [-5.54, 4.73, 30.17], [-0.67, 2.71, 29.96], [1.42, 4.02, 28.79]], "largest_force_eV_per_A": 0.028}, "run_times": ["structure search with the learned potential PET-MAD and D3 (188 atoms): 362 s on 16 vCPUs (Intel Xeon).", "r²SCAN+rVV10 potentials and edges of a bulk crystal in our DFT code, 2 runs (9 to 10 atoms): 5 to 6 s each on 16 vCPUs (AMD EPYC).", "HSE06 band edges of a bulk crystal in our DFT code, 2 runs (9 to 10 atoms): 8 to 19 s each on 16 vCPUs (AMD EPYC).", "r²SCAN+rVV10 relaxation of a slab in our DFT code, 3 runs (80 to 188 atoms): 92 to 1,487 s each on 16 vCPUs (Intel Xeon).", "r²SCAN+rVV10 single point of a slab in our DFT code, 3 runs (80 to 188 atoms): 94 to 823 s each on 16 vCPUs (Intel Xeon)."]}